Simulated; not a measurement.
{"material": "P6₃/mmc WSe₂(0001) on P6₃/mmc InGaO₃(0001)", "family": "junctions of semiconductors and insulators", "design": {"substrate": "InGaO3", "film": "WSe2", "fit": 1}, "method": "One abrupt interface between two stoichiometric slabs in vacuum, at 0 K, with the film strained to the substrate. Indices are on the axes of each space group's standard setting. Each crystal was relaxed beforehand in r²SCAN+rVV10 in VASP. The learned potential PET-MAD ranked its faces and endings, and with D3 chose the arrangement, and but for magnetic metals and some other magnets set the film's thinning and inner displacements and each slab's far face, which DFT holds as they are. r²SCAN+rVV10 in our DFT code (PAW, 480 eV, dipole correction) relaxed up to 6 Å on each side of the interface, and the same atoms of each slab alone, for up to three pairs of endings. The values are those of the pair with the highest work of separation less the cost of its two cuts, which is the potential's less what the bare slabs gain in DFT. Band edges are those of the unstrained bulk crystals in HSE06, plus any spin–orbit shift from r²SCAN in VASP, lined up by the atoms' potentials in each slab's middle, and followed to the interface along any field there.", "check_against_measurements": {"summary": "The valence offsets were compared with published measurements on 103 pairs, whatever face was measured, and the conduction offsets on 40, many of them derived from measured gaps. They were 0.91 and 0.93 eV off (root mean square). Half of the valence offsets were within 0.38 eV, but 19 missed by over 1 eV, and the worst by 3.9 eV. Sorted afterwards, those with a face that is said to be made neutral by a partly filled plane, or with a warning of a field, did no better than predicting no change, and those with a gap of over 6 eV were about 1.2 eV off. The work and the dipole are unchecked. About a fifth of the library was added after this comparison: most of its magnets, ordered alloys and semimetals, every crystal of over 24 atoms, and those with Pr, Nd or a noble gas.", "properties": {"valence offset": {"bar": "missed, with a mean error in a change of 0.92 eV, against a bar of 0.35 and 1.76 for predicting no change", "least_change_taken_as_resolved": "0.95 eV"}, "conduction offset": {"bar": "missed, with a mean error in a change of 0.70 eV, against a bar of 0.35 and 1.42 for predicting no change", "least_change_taken_as_resolved": "0.95 eV"}}}, "warnings": ["Nothing tests how far the two crystals would react in time, or whether this interface could be grown. Other faces, endings or oxygen contents can give very different values."], "caution": "Some of these results are doubtful; see the notes after them.", "substrate": {"formula": "InGaO3", "space_group": "P6_3/mmc", "lattice_lengths_A": [3.322, 3.322, 12.027], "face": "(0001)", "cells_in_the_ending": 2, "outer_planes_before_relaxing": "GaO, O₂ at 2.0 Å", "on_the_relaxed_bare_face": "each element's outermost atom lies at a depth of 0.0 Å for O, 0.7 Å for Ga and 3.5 Å for In", "hse06_gap_eV": 3.3, "r2scan_rvv10_gap_without_spin_orbit_coupling_eV": 2.19, "spin_orbit_coupling_included": true, "bare_ionisation_energy_eV": 8.01, "bare_electron_affinity_eV": 4.71}, "film": {"formula": "WSe2", "space_group": "P6_3/mmc", "lattice_lengths_A": [3.299, 3.299, 13.083], "face": "(0001)", "cells_in_the_ending": 1, "outer_planes_before_relaxing": "Se, W at 1.7 Å", "on_the_relaxed_bare_face": "each element's outermost atom lies at a depth of 0.0 Å for Se and 1.7 Å for W", "note": "The lattice lengths are the unstrained crystal's, and the bare levels the strained film's.", "hse06_gap_eV": 1.42, "r2scan_rvv10_gap_without_spin_orbit_coupling_eV": 1.12, "spin_orbit_coupling_included": true, "bare_ionisation_energy_eV": 5.15, "bare_electron_affinity_eV": 3.74}, "fit": "2 cells of WSe₂(0001) on 2 of InGaO₃(0001), with [11-20] along [2-1-10], in 19.1 Å² and 54 atoms; the film is strained by +0.7% and +0.7% in the plane and −0.1% along its normal", "values": {"valence_offset_eV": 2.67, "conduction_offset_eV": 0.79, "work_of_separation_J_per_m2": 0.3, "shortest_distance_across_A": 3.2, "interface_dipole_eV": -0.19, "alignment": "staggered (type II), with the lower conduction edge in InGaO₃ and the higher valence edge in WSe₂"}, "standard_errors": {}, "definitions": {"valence_offset_eV": "The film's valence edge less the substrate's.", "conduction_offset_eV": "The film's conduction edge less the substrate's.", "work_of_separation_J_per_m2": "The energy to part the interface into two relaxed slabs, with the film still strained.", "shortest_distance_across_A": "The shortest distance between an atom of the substrate and one of the film.", "interface_dipole_eV": "How far joining raises the film's levels against the substrate's, from where a common vacuum level puts them."}, "search": ["the learned potential PET-MAD, with D3's dispersion, relaxed 32 placings, and has a work of separation of 0.31 J/m² for this one", "InGaO₃(0001) is made neutral by a partly filled outer plane, and ends, before relaxing and in 2 cells of its face, in GaO, O₂ at 2.0 Å", "WSe₂ ends, before relaxing and in one cell of its face, in Se, W at 1.7 Å"], "other_endings": [], "bonding": "shortest distance across 3.20 Å (Se–O, the film's atom first); contacts within 1.17 times their covalent radii and 0.7 Å of both atoms' shortest: none", "structure": {"cell_A": [[-1.661, 2.877, 0.0], [-4.982, -2.877, 0.0], [0.0, 0.0, 60.48]], "symbols": "Ga O O O In In O O Ga O Ga O O O In In O O Ga O Ga O O O In In O O O Ga Se W Se Se W Se Se W Se Se W Se Se W Se Se W Se Se W Se Se W Se", "substrate_atoms": 30, "positions_from_the_learned_potential_A": [[-4.61, 1.17, 8.55], [-3.72, -0.23, 7.85], [-1.7, 0.94, 10.41], [-3.28, -1.89, 10.33], [-0.04, -0.02, 11.37], [-3.29, 0.02, 11.52], [-1.67, -0.96, 12.53], [-4.97, -0.95, 12.46], [-3.32, 1.92, 14.45], [0.0, 0.0, 14.45], [-4.98, -0.96, 14.45], [-3.32, -0.0, 14.45], [-3.32, 1.92, 16.4], [-4.98, -0.96, 16.4], [0.0, 0.0, 17.46], [-3.32, -0.0, 17.46], [-1.66, 0.96, 18.51], [-3.32, -1.92, 18.51], [-1.66, 0.96, 20.46], [0.0, 0.0, 20.46], [-3.32, -1.92, 20.46], [-3.32, -0.0, 20.46], [-1.67, 0.96, 22.38], [-3.32, -1.91, 22.47], [-0.03, -0.01, 23.35], [-3.29, 0.02, 23.57], [-1.6, -0.92, 24.53], [-5.06, -0.99, 24.59], [-4.88, -2.8, 27.01], [-5.63, -1.31, 26.28], [-3.25, 0.08, 52.63], [-3.25, -1.83, 50.98], [-3.25, 0.08, 49.32], [-3.24, -1.84, 46.0], [-3.24, 0.08, 44.34], [-3.24, -1.84, 42.68], [-3.24, 0.08, 39.46], [-3.24, -1.83, 37.8], [-3.24, 0.08, 36.14], [-4.9, -0.89, 32.93], [-3.23, -1.84, 31.29], [-4.89, -0.88, 29.64], [-4.91, -2.79, 52.63], [-1.59, 1.04, 50.98], [-4.91, -2.79, 49.32], [-1.58, 1.04, 46.0], [-4.9, -2.79, 44.34], [-1.58, 1.04, 42.68], [-4.9, -2.79, 39.46], [-1.58, 1.04, 37.8], [-4.9, -2.79, 36.14], [-1.57, -0.88, 32.93], [-1.57, 1.03, 31.28], [-1.58, -0.89, 29.63]], "relaxed_positions_A": [[-4.61, 1.17, 8.55], [-3.72, -0.23, 7.85], [-1.7, 0.94, 10.41], [-3.28, -1.89, 10.33], [-0.04, -0.02, 11.37], [-3.29, 0.02, 11.52], [-1.67, -0.96, 12.53], [-4.97, -0.95, 12.46], [-3.32, 1.92, 14.45], [0.0, 0.0, 14.45], [-4.98, -0.96, 14.45], [-3.32, 0.0, 14.45], [-3.32, 1.92, 16.4], [-4.98, -0.96, 16.4], [0.0, 0.0, 17.46], [-3.32, 0.0, 17.46], [-1.66, 0.96, 18.51], [-3.32, -1.92, 18.51], [-1.66, 0.96, 20.46], [0.0, 0.0, 20.46], [-3.32, -1.92, 20.46], [-3.32, 0.0, 20.46], [-1.66, 0.96, 22.38], [-3.32, -1.92, 22.46], [-0.03, -0.02, 23.37], [-3.28, 0.02, 23.56], [-1.61, -0.93, 24.52], [-5.04, -0.99, 24.58], [-4.82, -2.78, 26.99], [-5.56, -1.29, 26.3], [-3.25, 0.07, 52.72], [-3.25, -1.84, 51.07], [-3.25, 0.07, 49.41], [-3.24, -1.84, 46.09], [-3.24, 0.07, 44.43], [-3.24, -1.84, 42.78], [-3.24, 0.08, 39.55], [-3.24, -1.84, 37.89], [-3.24, 0.08, 36.23], [-4.9, -0.89, 32.9], [-3.24, -1.85, 31.24], [-4.89, -0.89, 29.59], [-4.91, -2.8, 52.72], [-1.59, 1.03, 51.07], [-4.91, -2.8, 49.41], [-1.58, 1.03, 46.09], [-4.9, -2.8, 44.43], [-1.58, 1.03, 42.78], [-4.91, -2.8, 39.55], [-1.58, 1.03, 37.89], [-4.9, -2.8, 36.23], [-1.58, -0.89, 32.89], [-1.58, 1.02, 31.23], [-1.59, -0.9, 29.58]], "largest_force_eV_per_A": 0.052}, "notes_on_the_results": {"warnings": ["InGaO₃'s bare levels, and so the dipole, are those of its partly filled plane, and may be far from a real surface's. So may the line-up, where the crystals hardly bond.", "The joined cell has rearranged, moving an atom of Se in WSe₂ by 1.9 Å, and another search could end elsewhere.", "Alone, the slab of WSe₂ has rearranged, moving an atom of W by 1.9 Å, much as in the joined cell. Its bare levels are that slab's, and the work is measured against it."]}, "run_times": ["structure search with the learned potential PET-MAD and D3 (54 atoms): 166 s on 16 vCPUs (AMD EPYC).", "r²SCAN+rVV10 potentials and edges of a bulk crystal in our DFT code, 2 runs (6 to 10 atoms): 6 s each on 16 vCPUs (AMD EPYC).", "HSE06 band edges of a bulk crystal in our DFT code, 2 runs (6 to 10 atoms): 8 to 15 s each on 16 vCPUs (AMD EPYC).", "r²SCAN+rVV10 relaxation of a slab in our DFT code, 3 runs (24 to 54 atoms): 49 to 175 s each on 16 vCPUs (AMD EPYC, Intel Xeon).", "r²SCAN+rVV10 single point of a slab in our DFT code, 3 runs (24 to 54 atoms): 23 to 91 s each on 16 vCPUs (AMD EPYC, Intel Xeon)."]}